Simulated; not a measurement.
{"series": "Adsorption of WCl5 on H-ended (100) faces", "what_changes": "the semiconductor", "about": "These values are gathered from the members' own records, and the series may have further members that aren't given here. A pair of members is compared in the methods that have both. The methods disagree on it if two put it in opposite orders, each by more than any stated margin, and it's otherwise too close to tell if one is within that margin. Signs are counted likewise. A percentage is null where the mean size is within the margin. Agreement between methods doesn't show that they're right.", "quantities": [{"quantity": "adsorption energy, in eV", "methods_and_checks": ["Plane-wave PAW DFT, with one adsorbate in a periodic slab's cell. A learned potential proposed the poses, r²SCAN+rVV10 relaxed the best, and the other functionals took its lowest structure, which they relaxed again on metals and left as it was elsewhere, so another form may be lower in them. Each value is for the lowest structure found in which the adsorbate stays whole, counted from the clean slab and the free adsorbate, and is negative for binding. A member that reacted in every start, or in effect in its lowest structure, is missing. Reactions weren't searched for and no barrier was calculated, so a member with no remark on a lower product may be only metastable too. Members can also differ in their cell, as each one's coverage shows, and unlike surfaces in their slab's thickness and in how fully they're ended."], "members": [{"member": "Si(100)-(2×1), with one H on each dimer atom", "note": "0.8 per nm²; W bonded to the surface's H at 1.92 Å; its class is unchecked against measurements", "r²SCAN+rVV10": -0.77, "rev-vdW-DF2": -0.74, "RPBE-D3": -0.77, "HSE06-D3": -1.06, "ωB97M-V": -0.86}, {"member": "Si₀.₅Ge₀.₅(100)-(2×1), with one H on each dimer atom", "note": "0.8 per nm²; W bonded to the surface's H at 1.90 Å; its class is unchecked against measurements", "r²SCAN+rVV10": -0.88, "rev-vdW-DF2": -0.84, "RPBE-D3": -0.9, "HSE06-D3": -1.17, "ωB97M-V": -0.94}, {"member": "Ge(100)-(2×1), with one H on each dimer atom", "note": "0.8 per nm²; W bonded to the surface's H at 1.90 Å; its class is unchecked against measurements", "r²SCAN+rVV10": -0.9, "rev-vdW-DF2": -0.83, "RPBE-D3": -0.94, "HSE06-D3": -1.19, "ωB97M-V": -0.96}], "agreement": {"margin": 0.05, "all methods": {"on_each_member's_sign": {"agree": 3, "disagree": 0}, "on_each_pair's_order": {"agree": 2, "disagree": 0, "too_close_to_tell": 1}}, "rev-vdW-DF2 against r²SCAN+rVV10": {"on_each_member's_sign": {"agree": 3, "disagree": 0}, "on_each_pair's_order": {"agree": 2, "disagree": 0, "too_close_to_tell": 1}, "mean_difference": 0.0467, "mean_absolute_difference_as_percent_of_the_mean_size": 5.5, "mean_absolute_difference_in_changes_between_members_as_percent_of_their_mean_size": 30.8}, "RPBE-D3 against r²SCAN+rVV10": {"on_each_member's_sign": {"agree": 3, "disagree": 0}, "on_each_pair's_order": {"agree": 2, "disagree": 0, "too_close_to_tell": 1}, "mean_difference": -0.02, "mean_absolute_difference_as_percent_of_the_mean_size": 2.4, "mean_absolute_difference_in_changes_between_members_as_percent_of_their_mean_size": 30.8}, "HSE06-D3 against r²SCAN+rVV10": {"on_each_member's_sign": {"agree": 3, "disagree": 0}, "on_each_pair's_order": {"agree": 2, "disagree": 0, "too_close_to_tell": 1}, "mean_difference": -0.29, "mean_absolute_difference_as_percent_of_the_mean_size": 34.1, "mean_absolute_difference_in_changes_between_members_as_percent_of_their_mean_size": 0.0}, "ωB97M-V against r²SCAN+rVV10": {"on_each_member's_sign": {"agree": 3, "disagree": 0}, "on_each_pair's_order": {"agree": 2, "disagree": 0, "too_close_to_tell": 1}, "mean_difference": -0.07, "mean_absolute_difference_as_percent_of_the_mean_size": 8.2, "mean_absolute_difference_in_changes_between_members_as_percent_of_their_mean_size": 23.1}}}]}